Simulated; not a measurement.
{"series": "Adsorption of the chlorosilanes on amorphous SiO₂ with 4.1 Si–CH₃ per nm²", "what_changes": "the number of Cl", "about": "These values are gathered from the members' own records, and the series may have further members that aren't given here. A pair of members is compared in the methods that have both. The methods disagree on it if two put it in opposite orders, each by more than any stated margin, and it's otherwise too close to tell if one is within that margin. Signs are counted likewise. A percentage is null where the mean size is within the margin. Agreement between methods doesn't show that they're right.", "quantities": [{"quantity": "adsorption energy, in eV", "methods_and_checks": ["Plane-wave PAW DFT, with one adsorbate in a periodic slab's cell. A learned potential proposed the poses, r²SCAN+rVV10 relaxed the best, and the other functionals took its lowest structure, which they relaxed again on metals and left as it was elsewhere, so another form may be lower in them. Each value is for the lowest structure found in which the adsorbate stays whole, counted from the clean slab and the free adsorbate, and is negative for binding. A member that reacted in every start, or in effect in its lowest structure, is missing. Reactions weren't searched for and no barrier was calculated, so a member with no remark on a lower product may be only metastable too. Members can also differ in their cell, as each one's coverage shows, and unlike surfaces in their slab's thickness and in how fully they're ended."], "members": [{"member": "SiH4", "note": "0.7 per nm²; no bond to the surface, reaching below the outermost atoms; its class is unchecked against measurements", "r²SCAN+rVV10": -0.28, "rev-vdW-DF2": -0.3, "RPBE-D3": -0.31, "HSE06-D3": -0.4, "ωB97M-V": -0.34}, {"member": "SiHCl3", "note": "0.7 per nm²; no bond to the surface, reaching below the outermost atoms; its class is unchecked against measurements", "r²SCAN+rVV10": -0.44, "rev-vdW-DF2": -0.42, "RPBE-D3": -0.43, "HSE06-D3": -0.63, "ωB97M-V": -0.53}, {"member": "SiCl4", "note": "0.7 per nm²; no bond to the surface, reaching below the outermost atoms; the search also met a lower product of a reaction, at -1.76 eV in r²SCAN+rVV10; its class is unchecked against measurements", "r²SCAN+rVV10": -0.4, "rev-vdW-DF2": -0.38, "RPBE-D3": -0.43, "HSE06-D3": -0.55, "ωB97M-V": -0.46}], "agreement": {"margin": 0.05, "all methods": {"on_each_member's_sign": {"agree": 3, "disagree": 0}, "on_each_pair's_order": {"agree": 2, "disagree": 0, "too_close_to_tell": 1}}, "rev-vdW-DF2 against r²SCAN+rVV10": {"on_each_member's_sign": {"agree": 3, "disagree": 0}, "on_each_pair's_order": {"agree": 2, "disagree": 0, "too_close_to_tell": 1}, "mean_difference": 0.00667, "mean_absolute_difference_as_percent_of_the_mean_size": 5.4, "mean_absolute_difference_in_changes_between_members_as_percent_of_their_mean_size": 25.0}, "RPBE-D3 against r²SCAN+rVV10": {"on_each_member's_sign": {"agree": 3, "disagree": 0}, "on_each_pair's_order": {"agree": 2, "disagree": 0, "too_close_to_tell": 1}, "mean_difference": -0.0167, "mean_absolute_difference_as_percent_of_the_mean_size": 6.2, "mean_absolute_difference_in_changes_between_members_as_percent_of_their_mean_size": 25.0}, "HSE06-D3 against r²SCAN+rVV10": {"on_each_member's_sign": {"agree": 3, "disagree": 0}, "on_each_pair's_order": {"agree": 2, "disagree": 0, "too_close_to_tell": 1}, "mean_difference": -0.153, "mean_absolute_difference_as_percent_of_the_mean_size": 41.1, "mean_absolute_difference_in_changes_between_members_as_percent_of_their_mean_size": 43.8}, "ωB97M-V against r²SCAN+rVV10": {"on_each_member's_sign": {"agree": 3, "disagree": 0}, "on_each_pair's_order": {"agree": 2, "disagree": 0, "too_close_to_tell": 1}, "mean_difference": -0.07, "mean_absolute_difference_as_percent_of_the_mean_size": 18.8, "mean_absolute_difference_in_changes_between_members_as_percent_of_their_mean_size": 18.8}}}]}